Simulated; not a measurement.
{"material": "C2/m Ni₃Sn₄(100) on Pbam Bi₂Al₄O₉(001)", "family": "metals on semiconductors and insulators", "design": {"substrate": "Bi2Al4O9", "film": "Ni3Sn4", "fit": 1}, "method": "One abrupt interface between two stoichiometric slabs in vacuum, at 0 K, with the film strained to the substrate. Indices are on the axes of each space group's standard setting. Each crystal was relaxed beforehand in r²SCAN+rVV10 in VASP. The learned potential PET-MAD ranked its faces and endings, and with D3 chose the arrangement, and but for magnetic metals and some other magnets set the film's thinning and inner displacements and each slab's far face, which DFT holds as they are. r²SCAN+rVV10 in our DFT code (PAW, 480 eV, dipole correction) relaxed up to 6 Å on each side of the interface, and the same atoms of each slab alone, for up to three pairs of endings. The values are those of the pair with the highest work of separation less the cost of its two cuts, which is the potential's less what the bare slabs gain in DFT. That pair's bare film is then compared, by its shape, with a table, made once beforehand, of the substrates that this library's calculations relaxed for the same cut of its face. Here the most like of them lies clearly above the lowest in a cell that tiles this one, of those with no more paired anions. So the film is also started from that lowest slab, strained to fit, and relaxed and run in the same way as the search's. It ends 0.41 J/m² lower, so the work of separation, the film's bare levels and the dipole are that film's. Band edges are those of the unstrained bulk crystals in HSE06, plus any spin–orbit shift, lined up by the atoms' potentials in each slab's middle, and followed to the interface along any field there. The spin–orbit shifts of Bi₂Al₄O₉ are HSE06's own, on that build. They're how far the whole zone's edges move, against the mean potential, when the coupling is turned on.", "check_against_measurements": {"summary": "The barriers were compared with published measurements on 249 pairs, whatever face was measured and with a pair's two barriers related by its measured gap, and were 0.45 eV off for electrons and 0.53 for holes (root mean square), with the largest misses on wide gaps. Their differences between two substrates under one metal beat predicting none, though for electrons only narrowly without the gaps of over 5 eV, but those between two metals on one substrate didn't: they were 0.44 eV off against 0.38, though 70% of those measured at 0.2 eV or more had the right sign. The works were compared with those of 62 pairs, mostly from liquid drops on ceramics or glass and then raised by 28% (the median by which the solid metals' calculated surface energies exceed their liquids' measured surface tensions), and were 0.76 J/m² too high on average, most of all on nitrides, SiC and diamond, and their differences were worse than predicting none (1.04 against 0.54 J/m²). The dipole is unchecked. Where two metals' barriers were calculated to differ by 0.65 eV or more, the measured difference was typically a third of that, so a ranking of metals is the calculation's, and may not hold in real contacts. The 25 electron barriers that were calculated at 0.6 eV or less, with 1.5 eV or more for holes, were 0.5 eV too low on average. About a fifth of the library was added after this comparison: most of its magnets, ordered alloys and semimetals, every crystal of over 24 atoms, and those with Pr, Nd or a noble gas. Eleven electron barriers with those metals, seven of them Cr's, were then 0.77 eV off, or 0.43 without Cr on BN, which was 2.2 eV too low. Three more were stopped unfinished.", "properties": {"electron barrier": {"bar": "missed, with an error in a change of substrate of 0.63 eV, against a bar of 0.40 and 1.31 for predicting no change", "least_change_taken_as_resolved": "0.65 eV"}, "hole barrier": {"bar": "missed, with an error in a change of substrate of 0.80 eV, against a bar of 0.40 and 1.71 for predicting no change", "least_change_taken_as_resolved": "0.8 eV"}}, "failed": {"a barrier's change between two metals on one substrate": "an error of 0.44 eV, against a bar of 0.40 and 0.38 for predicting no change", "work of separation": "an error in a change of 1.04 J/m², against a bar of 0.45 and 0.54 for predicting no change"}}, "known_limit": "Against measurements of liquid metals on crystals with a gap, this method's works of separation did worse than predicting no change. They are those of ideal, clean faces, and can be many times the measured ones, above all on diamond, SiC and nitrides.", "warnings": ["Only those faces of Bi₂Al₄O₉ that have small cells were tried, so it may have one of lower energy.", "Nothing tests how far the two crystals would react in time, or whether this interface could be grown. Other faces, endings or oxygen contents can give very different values."], "caution": "Some of these results are doubtful; see the notes after them.", "substrate": {"formula": "Bi2Al4O9", "space_group": "Pbam", "lattice_lengths_A": [7.695, 8.102, 5.677], "face": "(001)", "cells_in_the_ending": 1, "outer_planes_before_relaxing": "Bi₂O₂, Al₂O₄ at 1.4 Å, Al₄O₆ at 2.8 Å (the cut goes through a plane of Bi₄O₄, and leaves it partly filled, with Bi₂O₂)", "on_the_relaxed_bare_face": "each element's outermost atom lies at a depth of 0.0 Å for O, 0.1 Å for Bi and 1.6 Å for Al", "hse06_gap_eV": 3.81, "r2scan_rvv10_gap_without_spin_orbit_coupling_eV": 3.17, "spin_orbit_coupling_included": true, "bare_ionisation_energy_eV": 5.95, "bare_electron_affinity_eV": 2.14}, "film": {"formula": "Ni3Sn4", "space_group": "C2/m", "lattice_lengths_A": [12.135, 4.041, 5.201], "face": "(100)", "cells_in_the_ending": 1, "outer_planes_before_relaxing": "Ni, Sn at 0.8 Å, Sn at 2.0 Å, Ni at 2.5 Å", "on_the_relaxed_bare_face": "each element's outermost atom lies at a depth of 0.0 Å for Ni and 0.5 Å for Sn", "note": "The lattice lengths are the unstrained crystal's, and the bare levels the strained film's.", "bare_work_function_eV": 4.37}, "fit": "6 cells of Ni₃Sn₄(100) on 2 of Bi₂Al₄O₉(001), with [010] along [010], in 124.7 Å² and 324 atoms; the film is strained by +0.2% and −1.4% in the plane and +0.6% along its normal", "values": {"electron_barrier_eV": 1.15, "hole_barrier_eV": 2.66, "work_of_separation_J_per_m2": null, "shortest_distance_across_A": 1.88, "interface_dipole_eV": 1.08}, "standard_errors": {}, "definitions": {"electron_barrier_eV": "The substrate's conduction edge less the Fermi level.", "hole_barrier_eV": "The Fermi level less the substrate's valence edge.", "work_of_separation_J_per_m2": "The energy to part the interface into two relaxed slabs, with the film still strained.", "shortest_distance_across_A": "The shortest distance between an atom of the substrate and one of the film.", "interface_dipole_eV": "How far joining raises the film's levels against the substrate's, from where a common vacuum level puts them."}, "search": ["Bi₂Al₄O₉ ends, before relaxing and in one cell of its face, in Bi₂O₂, Al₂O₄ at 1.4 Å, Al₄O₆ at 2.8 Å (the cut goes through a plane of Bi₄O₄, and leaves it partly filled, with Bi₂O₂)", "Ni₃Sn₄ ends, before relaxing and in one cell of its face, in Ni, Sn at 0.8 Å, Sn at 2.0 Å, Ni at 2.5 Å"], "other_endings": ["with Ni₃Sn₄ ending in Sn, Ni at 0.8 Å, Sn at 1.7 Å, Sn at 2.9 Å, the search's own cells rank 0.23 J/m² behind in the same DFT, and that pair was taken no further", "with Ni₃Sn₄ ending in Sn, Ni at 0.5 Å, Ni at 1.3 Å, Sn at 1.8 Å, the search's own cells rank 0.24 J/m² behind in the same DFT, and that pair was taken no further"], "bonding": "shortest distance across 1.88 Å (Ni–O, the film's atom first); contacts within 1.17 times their covalent radii and 0.7 Å of both atoms' shortest: Ni–O 3.2 per nm² at 1.88–1.91 Å, Ni–Bi 1.6 per nm² at 2.78–2.85 Å, Sn–Bi 2.4 per nm² at 3.19–3.34 Å", "structure": {"cell_A": [[0.0, 8.102, 0.0], [-15.391, 0.0, 0.0], [0.0, 0.0, 50.4]], "symbols": "Bi Bi O O O O O O Al Al Al Al Al Al O O O O O O Al Al O O O O Bi Bi Bi Bi O O O O O O O O Al Al Al Al Al Al O O O O O O Al Al O O O O Bi Bi Bi Bi O O O O O O O O Al Al Al Al Al Al O O O O O O Al Al O O O O Bi Bi Bi Bi O O O O O O O O Al Al Al Al Al Al O O O O O O Al Al O O O O Bi Bi O O Bi Bi O O O O O O Al Al Al Al Al Al O O O O O O Al Al O O O O Bi Bi Bi Bi O O O O O O O O Al Al Al Al Al Al O O O O O O Al Al O O O O Bi Bi Bi Bi O O O O O O O O Al Al Al Al Al Al O O O O O O Al Al O O O O Bi Bi Bi Bi O O O O O O O O Al Al Al Al Al Al O O O O O O Al Al O O O O Bi Bi O O Sn Sn Ni Ni Sn Sn Ni Sn Sn Ni Ni Sn Sn Ni Sn Sn Ni Ni Sn Sn Ni Sn Sn Ni Ni Sn Sn Ni Sn Sn Ni Ni Sn Sn Ni Sn Sn Ni Ni Sn Sn Ni Sn Sn Ni Ni Sn Sn Ni Sn Sn Ni Ni Sn Sn Ni Sn Sn Ni Ni Sn Sn Ni Sn Sn Ni Ni Sn Sn Ni Sn Sn Ni Ni Sn Sn Ni Sn Sn Ni Ni Sn Sn Ni", "substrate_atoms": 240, "positions_from_the_learned_potential_A": [[-1.02, 5.65, 7.77], [-2.82, 1.59, 7.77], [-1.05, 7.71, 7.64], [-2.8, 3.66, 7.64], [-1.13, 1.71, 9.07], [-7.1, 6.31, 9.03], [-2.72, 5.76, 9.07], [-4.44, 2.25, 9.03], [-7.94, 0.03, 9.21], [-3.6, 4.07, 9.21], [-1.06, 2.75, 10.53], [-6.52, 5.35, 10.43], [-5.02, 1.3, 10.43], [-2.78, 6.8, 10.54], [-7.59, 4.0, 10.67], [-3.96, 8.05, 10.68], [-1.18, 7.49, 10.6], [-6.7, 0.72, 10.34], [-4.85, 4.77, 10.34], [-2.67, 3.43, 10.6], [-7.69, 0.01, 11.86], [-3.85, 4.06, 11.86], [-6.67, 6.47, 11.83], [-0.93, 1.68, 11.94], [-4.88, 2.42, 11.83], [-2.92, 5.73, 11.94], [-1.28, 5.39, 13.32], [-6.41, 2.71, 13.32], [-5.13, 6.76, 13.32], [-2.56, 1.34, 13.32], [-1.1, 7.55, 13.32], [-6.59, 0.55, 13.32], [-4.95, 4.61, 13.32], [-2.75, 3.5, 13.32], [-0.97, 1.67, 14.74], [-6.72, 6.43, 14.74], [-2.87, 5.72, 14.74], [-4.82, 2.38, 14.74], [-7.7, 0.0, 14.8], [-3.85, 4.05, 14.8], [-1.14, 2.74, 16.16], [-6.55, 5.36, 16.16], [-4.99, 1.31, 16.16], [-2.7, 6.79, 16.16], [-7.7, 4.05, 16.16], [-3.85, 0.0, 16.16], [-1.06, 7.4, 16.16], [-6.64, 0.71, 16.16], [-4.91, 4.76, 16.16], [-2.79, 3.34, 16.16], [-7.7, 0.0, 17.52], [-3.85, 4.05, 17.52], [-6.72, 6.43, 17.57], [-0.97, 1.67, 17.57], [-4.82, 2.38, 17.57], [-2.87, 5.72, 17.57], [-1.28, 5.39, 19.0], [-6.41, 2.71, 19.0], [-5.13, 6.76, 19.0], [-2.56, 1.34, 19.0], [-1.1, 7.55, 19.0], [-6.59, 0.55, 19.0], [-4.95, 4.61, 19.0], [-2.75, 3.5, 19.0], [-0.97, 1.67, 20.42], [-6.72, 6.43, 20.42], [-2.87, 5.72, 20.42], [-4.82, 2.38, 20.42], [-7.7, 0.0, 20.47], [-3.85, 4.05, 20.47], [-1.14, 2.74, 21.83], [-6.55, 5.36, 21.83], [-4.99, 1.31, 21.83], [-2.7, 6.79, 21.83], [-7.7, 4.05, 21.83], [-3.85, 0.0, 21.83], [-1.06, 7.4, 21.83], [-6.64, 0.71, 21.83], [-4.91, 4.76, 21.83], [-2.79, 3.34, 21.83], [-7.7, 0.0, 23.19], [-3.85, 4.05, 23.19], [-6.72, 6.43, 23.25], [-0.97, 1.67, 23.25], [-4.82, 2.38, 23.25], [-2.87, 5.72, 23.25], [-1.26, 5.38, 24.62], [-6.39, 2.68, 24.69], [-5.17, 6.74, 24.7], [-2.57, 1.32, 24.63], [-1.1, 7.53, 24.69], [-6.61, 0.54, 24.67], [-4.93, 4.59, 24.66], [-2.73, 3.48, 24.67], [-1.03, 1.63, 26.13], [-6.81, 6.38, 26.08], [-2.79, 5.68, 26.13], [-4.75, 2.33, 26.08], [-7.72, 8.09, 26.14], [-3.83, 4.04, 26.11], [-1.2, 2.71, 27.54], [-6.65, 5.35, 27.53], [-4.91, 1.3, 27.52], [-2.62, 6.71, 27.56], [-7.68, 3.96, 27.66], [-3.84, 8.0, 27.64], [-0.99, 7.37, 27.61], [-6.54, 0.66, 27.42], [-4.99, 4.74, 27.39], [-2.84, 3.32, 27.57], [-7.54, 0.01, 28.8], [-4.02, 4.06, 28.76], [-6.66, 6.46, 28.93], [-0.79, 1.68, 28.92], [-4.92, 2.4, 28.94], [-3.02, 5.67, 28.94], [-6.79, 2.7, 30.03], [-4.71, 6.8, 29.84], [-6.65, 0.55, 30.36], [-4.94, 4.64, 30.22], [-8.72, 5.65, 7.77], [-10.52, 1.59, 7.77], [-8.74, 7.71, 7.64], [-10.5, 3.66, 7.64], [-8.82, 1.71, 9.07], [-14.8, 6.31, 9.03], [-10.41, 5.76, 9.07], [-12.13, 2.25, 9.03], [-0.25, 0.03, 9.21], [-11.3, 4.07, 9.21], [-8.76, 2.75, 10.53], [-14.22, 5.35, 10.43], [-12.71, 1.3, 10.43], [-10.48, 6.8, 10.54], [-15.28, 4.0, 10.67], [-11.66, 8.05, 10.68], [-8.87, 7.49, 10.6], [-14.39, 0.72, 10.34], [-12.55, 4.77, 10.34], [-10.37, 3.43, 10.6], [-15.39, 0.01, 11.86], [-11.55, 4.06, 11.86], [-14.36, 6.47, 11.83], [-8.62, 1.68, 11.94], [-12.57, 2.42, 11.83], [-10.61, 5.73, 11.94], [-8.98, 5.39, 13.32], [-14.11, 2.71, 13.32], [-12.83, 6.76, 13.32], [-10.26, 1.34, 13.32], [-8.8, 7.55, 13.32], [-14.29, 0.55, 13.32], [-12.64, 4.61, 13.32], [-10.44, 3.5, 13.32], [-8.67, 1.67, 14.74], [-14.42, 6.43, 14.74], [-10.57, 5.72, 14.74], [-12.52, 2.38, 14.74], [0.0, 0.0, 14.8], [-11.54, 4.05, 14.8], [-8.84, 2.74, 16.16], [-14.25, 5.36, 16.16], [-12.69, 1.31, 16.16], [-10.4, 6.79, 16.16], [0.0, 4.05, 16.16], [-11.54, 0.0, 16.16], [-8.75, 7.4, 16.16], [-14.33, 0.71, 16.16], [-12.6, 4.76, 16.16], [-10.49, 3.34, 16.16], [0.0, 0.0, 17.52], [-11.54, 4.05, 17.52], [-14.42, 6.43, 17.57], [-8.67, 1.67, 17.57], [-12.52, 2.38, 17.57], [-10.57, 5.72, 17.57], [-8.98, 5.39, 19.0], [-14.11, 2.71, 19.0], [-12.83, 6.76, 19.0], [-10.26, 1.34, 19.0], [-8.8, 7.55, 19.0], [-14.29, 0.55, 19.0], [-12.64, 4.61, 19.0], [-10.44, 3.5, 19.0], [-8.67, 1.67, 20.42], [-14.42, 6.43, 20.42], [-10.57, 5.72, 20.42], [-12.52, 2.38, 20.42], [0.0, 0.0, 20.47], [-11.54, 4.05, 20.47], [-8.84, 2.74, 21.83], [-14.25, 5.36, 21.83], [-12.69, 1.31, 21.83], [-10.4, 6.79, 21.83], [0.0, 4.05, 21.83], [-11.54, 0.0, 21.83], [-8.75, 7.4, 21.83], [-14.33, 0.71, 21.83], [-12.6, 4.76, 21.83], [-10.49, 3.34, 21.83], [0.0, 0.0, 23.19], [-11.54, 4.05, 23.19], [-14.42, 6.43, 23.25], [-8.67, 1.67, 23.25], [-12.52, 2.38, 23.25], [-10.57, 5.72, 23.25], [-8.98, 5.37, 24.65], [-14.08, 2.72, 24.67], [-12.84, 6.76, 24.69], [-10.27, 1.32, 24.66], [-8.81, 7.53, 24.68], [-14.3, 0.56, 24.67], [-12.63, 4.62, 24.67], [-10.44, 3.49, 24.69], [-8.72, 1.64, 26.14], [-14.46, 6.4, 26.09], [-10.51, 5.68, 26.15], [-12.48, 2.4, 26.07], [-15.39, 8.1, 26.13], [-11.53, 4.06, 26.14], [-8.88, 2.67, 27.59], [-14.3, 5.38, 27.55], [-12.61, 1.34, 27.5], [-10.39, 6.82, 27.54], [-0.0, 4.01, 27.63], [-11.46, 0.07, 27.34], [-8.72, 7.39, 27.61], [-14.23, 0.67, 27.44], [-12.69, 4.71, 27.45], [-10.5, 3.36, 27.63], [-15.2, 8.09, 28.8], [-11.67, 4.08, 28.81], [-14.26, 6.45, 29.0], [-8.47, 1.64, 28.98], [-12.63, 2.42, 28.94], [-10.87, 5.86, 28.95], [-14.58, 2.74, 29.92], [-12.4, 6.65, 30.3], [-14.52, 0.56, 30.39], [-12.19, 4.46, 30.53], [-5.09, 2.17, 42.76], [-2.16, 0.14, 41.81], [-4.67, 0.14, 41.04], [-1.04, 2.16, 40.29], [-3.57, 2.16, 39.84], [-0.76, 0.14, 38.67], [-2.11, 2.16, 37.79], [-3.47, 4.18, 36.9], [-0.64, 2.15, 35.79], [-3.15, 2.14, 35.19], [-4.65, 4.19, 34.53], [-2.0, 0.15, 33.73], [-4.3, 2.1, 32.81], [-5.71, 0.18, 31.99], [-15.35, 2.17, 42.76], [-12.42, 0.14, 41.81], [-14.93, 0.14, 41.04], [-11.3, 2.16, 40.29], [-13.83, 2.16, 39.84], [-11.02, 0.14, 38.67], [-12.37, 2.16, 37.79], [-13.75, 4.2, 37.0], [-10.85, 2.13, 35.78], [-13.4, 2.15, 35.39], [-14.92, 4.21, 34.65], [-12.34, 0.1, 33.87], [-14.47, 2.17, 33.1], [-0.11, 0.24, 32.0], [-10.22, 2.17, 42.76], [-7.29, 0.14, 41.81], [-9.8, 0.14, 41.04], [-6.17, 2.16, 40.29], [-8.7, 2.16, 39.84], [-5.89, 0.14, 38.67], [-7.24, 2.16, 37.79], [-8.61, 4.18, 36.89], [-5.77, 2.2, 35.76], [-8.31, 2.18, 35.17], [-9.81, 4.17, 34.43], [-7.27, 0.13, 33.88], [-9.6, 2.2, 32.69], [-10.73, 0.03, 32.02], [-5.09, 6.22, 42.76], [-2.16, 4.19, 41.81], [-4.67, 4.19, 41.04], [-1.04, 6.21, 40.29], [-3.57, 6.21, 39.84], [-0.76, 4.19, 38.67], [-2.11, 6.21, 37.79], [-3.49, 0.15, 36.91], [-0.65, 6.22, 35.78], [-3.14, 6.25, 35.25], [-4.7, 0.18, 34.54], [-2.09, 4.18, 33.77], [-4.36, 6.32, 32.99], [-5.31, 4.22, 32.02], [-15.35, 6.22, 42.76], [-12.42, 4.19, 41.81], [-14.93, 4.19, 41.04], [-11.3, 6.21, 40.29], [-13.83, 6.21, 39.84], [-11.02, 4.19, 38.67], [-12.37, 6.21, 37.79], [-13.75, 0.12, 36.97], [-10.86, 6.23, 35.78], [-13.42, 6.22, 35.28], [-14.89, 0.1, 34.59], [-12.35, 4.2, 34.02], [-14.59, 6.18, 32.84], [-0.24, 4.04, 32.09], [-10.22, 6.22, 42.76], [-7.29, 4.19, 41.81], [-9.8, 4.19, 41.04], [-6.17, 6.21, 40.29], [-8.7, 6.21, 39.84], [-5.89, 4.19, 38.67], [-7.24, 6.21, 37.79], [-8.6, 0.13, 36.91], [-5.78, 6.19, 35.78], [-8.31, 6.17, 35.18], [-9.79, 0.14, 34.51], [-7.19, 4.16, 33.73], [-9.49, 6.12, 32.73], [-11.01, 4.21, 31.99]], "relaxed_positions_A": [[-1.02, 5.65, 7.77], [-2.82, 1.59, 7.77], [-1.05, 7.71, 7.64], [-2.8, 3.66, 7.64], [-1.13, 1.71, 9.07], [-7.1, 6.31, 9.03], [-2.72, 5.76, 9.07], [-4.44, 2.25, 9.03], [-7.94, 0.03, 9.21], [-3.6, 4.07, 9.21], [-1.06, 2.75, 10.53], [-6.52, 5.35, 10.43], [-5.02, 1.3, 10.43], [-2.78, 6.8, 10.54], [-7.59, 4.0, 10.67], [-3.96, 8.05, 10.68], [-1.18, 7.49, 10.6], [-6.7, 0.72, 10.34], [-4.85, 4.77, 10.34], [-2.67, 3.43, 10.6], [-7.69, 0.01, 11.86], [-3.85, 4.06, 11.86], [-6.67, 6.47, 11.83], [-0.93, 1.68, 11.94], [-4.88, 2.42, 11.83], [-2.92, 5.73, 11.94], [-1.28, 5.39, 13.32], [-6.41, 2.71, 13.32], [-5.13, 6.76, 13.32], [-2.56, 1.34, 13.32], [-1.1, 7.55, 13.32], [-6.59, 0.55, 13.32], [-4.95, 4.61, 13.32], [-2.75, 3.5, 13.32], [-0.97, 1.67, 14.74], [-6.72, 6.43, 14.74], [-2.87, 5.72, 14.74], [-4.82, 2.38, 14.74], [-7.7, 0.0, 14.8], [-3.85, 4.05, 14.8], [-1.14, 2.74, 16.16], [-6.55, 5.36, 16.16], [-4.99, 1.31, 16.16], [-2.7, 6.79, 16.16], [-7.7, 4.05, 16.16], [-3.85, 0.0, 16.16], [-1.06, 7.4, 16.16], [-6.64, 0.71, 16.16], [-4.91, 4.76, 16.16], [-2.79, 3.34, 16.16], [-7.7, 0.0, 17.52], [-3.85, 4.05, 17.52], [-6.72, 6.43, 17.57], [-0.97, 1.67, 17.57], [-4.82, 2.38, 17.57], [-2.87, 5.72, 17.57], [-1.28, 5.39, 19.0], [-6.41, 2.71, 19.0], [-5.13, 6.76, 19.0], [-2.56, 1.34, 19.0], [-1.1, 7.55, 19.0], [-6.59, 0.55, 19.0], [-4.95, 4.61, 19.0], [-2.75, 3.5, 19.0], [-0.97, 1.67, 20.42], [-6.72, 6.43, 20.42], [-2.87, 5.72, 20.42], [-4.82, 2.38, 20.42], [-7.7, 0.0, 20.47], [-3.85, 4.05, 20.47], [-1.14, 2.74, 21.83], [-6.55, 5.36, 21.83], [-4.99, 1.31, 21.83], [-2.7, 6.79, 21.83], [-7.7, 4.05, 21.83], [-3.85, 0.0, 21.83], [-1.06, 7.4, 21.83], [-6.64, 0.71, 21.83], [-4.91, 4.76, 21.83], [-2.79, 3.34, 21.83], [-7.7, 0.0, 23.19], [-3.85, 4.05, 23.19], [-6.72, 6.43, 23.25], [-0.97, 1.67, 23.25], [-4.82, 2.38, 23.25], [-2.87, 5.72, 23.25], [-1.26, 5.37, 24.64], [-6.39, 2.69, 24.7], [-5.17, 6.74, 24.71], [-2.57, 1.32, 24.64], [-1.11, 7.53, 24.68], [-6.61, 0.54, 24.67], [-4.94, 4.6, 24.66], [-2.73, 3.48, 24.67], [-1.03, 1.63, 26.12], [-6.8, 6.39, 26.08], [-2.8, 5.67, 26.12], [-4.76, 2.33, 26.07], [-7.72, 8.09, 26.14], [-3.83, 4.04, 26.11], [-1.2, 2.72, 27.52], [-6.65, 5.35, 27.52], [-4.9, 1.3, 27.52], [-2.62, 6.71, 27.56], [-7.71, 3.99, 27.53], [-3.83, 8.01, 27.56], [-0.99, 7.38, 27.59], [-6.53, 0.65, 27.43], [-5.0, 4.73, 27.39], [-2.85, 3.32, 27.56], [-7.54, 0.02, 28.81], [-4.02, 4.05, 28.76], [-6.68, 6.46, 28.93], [-0.78, 1.7, 28.91], [-4.89, 2.39, 28.94], [-3.03, 5.67, 28.93], [-6.75, 2.69, 30.08], [-4.73, 6.77, 29.86], [-6.62, 0.54, 30.37], [-4.97, 4.62, 30.21], [-8.72, 5.65, 7.77], [-10.52, 1.59, 7.77], [-8.74, 7.71, 7.64], [-10.5, 3.66, 7.64], [-8.82, 1.71, 9.07], [-14.8, 6.31, 9.03], [-10.41, 5.76, 9.07], [-12.13, 2.25, 9.03], [-0.25, 0.03, 9.21], [-11.3, 4.07, 9.21], [-8.76, 2.75, 10.53], [-14.22, 5.35, 10.43], [-12.71, 1.3, 10.43], [-10.48, 6.8, 10.54], [-15.28, 4.0, 10.67], [-11.66, 8.05, 10.68], [-8.87, 7.49, 10.6], [-14.39, 0.72, 10.34], [-12.55, 4.77, 10.34], [-10.37, 3.43, 10.6], [-15.39, 0.01, 11.86], [-11.55, 4.06, 11.86], [-14.36, 6.47, 11.83], [-8.62, 1.68, 11.94], [-12.57, 2.42, 11.83], [-10.61, 5.73, 11.94], [-8.98, 5.39, 13.32], [-14.11, 2.71, 13.32], [-12.83, 6.76, 13.32], [-10.26, 1.34, 13.32], [-8.8, 7.55, 13.32], [-14.29, 0.55, 13.32], [-12.64, 4.61, 13.32], [-10.44, 3.5, 13.32], [-8.67, 1.67, 14.74], [-14.42, 6.43, 14.74], [-10.57, 5.72, 14.74], [-12.52, 2.38, 14.74], [0.0, 0.0, 14.8], [-11.54, 4.05, 14.8], [-8.84, 2.74, 16.16], [-14.25, 5.36, 16.16], [-12.69, 1.31, 16.16], [-10.4, 6.79, 16.16], [0.0, 4.05, 16.16], [-11.54, 0.0, 16.16], [-8.75, 7.4, 16.16], [-14.33, 0.71, 16.16], [-12.6, 4.76, 16.16], [-10.49, 3.34, 16.16], [0.0, 0.0, 17.52], [-11.54, 4.05, 17.52], [-14.42, 6.43, 17.57], [-8.67, 1.67, 17.57], [-12.52, 2.38, 17.57], [-10.57, 5.72, 17.57], [-8.98, 5.39, 19.0], [-14.11, 2.71, 19.0], [-12.83, 6.76, 19.0], [-10.26, 1.34, 19.0], [-8.8, 7.55, 19.0], [-14.29, 0.55, 19.0], [-12.64, 4.61, 19.0], [-10.44, 3.5, 19.0], [-8.67, 1.67, 20.42], [-14.42, 6.43, 20.42], [-10.57, 5.72, 20.42], [-12.52, 2.38, 20.42], [0.0, 0.0, 20.47], [-11.54, 4.05, 20.47], [-8.84, 2.74, 21.83], [-14.25, 5.36, 21.83], [-12.69, 1.31, 21.83], [-10.4, 6.79, 21.83], [0.0, 4.05, 21.83], [-11.54, 0.0, 21.83], [-8.75, 7.4, 21.83], [-14.33, 0.71, 21.83], [-12.6, 4.76, 21.83], [-10.49, 3.34, 21.83], [0.0, 0.0, 23.19], [-11.54, 4.05, 23.19], [-14.42, 6.43, 23.25], [-8.67, 1.67, 23.25], [-12.52, 2.38, 23.25], [-10.57, 5.72, 23.25], [-8.98, 5.37, 24.67], [-14.08, 2.72, 24.69], [-12.84, 6.77, 24.7], [-10.27, 1.32, 24.68], [-8.81, 7.54, 24.68], [-14.3, 0.56, 24.66], [-12.63, 4.62, 24.67], [-10.43, 3.49, 24.69], [-8.71, 1.64, 26.14], [-14.45, 6.42, 26.09], [-10.52, 5.68, 26.15], [-12.48, 2.4, 26.07], [-15.39, 8.1, 26.13], [-11.54, 4.06, 26.15], [-8.87, 2.68, 27.59], [-14.31, 5.39, 27.54], [-12.6, 1.34, 27.49], [-10.39, 6.82, 27.54], [-0.03, 4.03, 27.5], [-11.45, 0.06, 27.27], [-8.72, 7.4, 27.6], [-14.23, 0.66, 27.43], [-12.69, 4.7, 27.46], [-10.51, 3.35, 27.62], [-15.2, 8.08, 28.79], [-11.66, 4.08, 28.81], [-14.3, 6.44, 28.99], [-8.44, 1.66, 28.98], [-12.61, 2.4, 28.94], [-10.87, 5.86, 28.95], [-14.55, 2.73, 29.94], [-12.41, 6.65, 30.34], [-14.5, 0.57, 30.38], [-12.19, 4.44, 30.53], [-5.1, 2.16, 42.78], [-2.17, 0.13, 41.84], [-4.68, 0.13, 41.06], [-1.05, 2.16, 40.32], [-3.59, 2.16, 39.86], [-0.78, 0.13, 38.7], [-2.12, 2.16, 37.82], [-3.5, 4.18, 36.93], [-0.67, 2.15, 35.79], [-3.17, 2.15, 35.22], [-4.65, 4.2, 34.53], [-2.0, 0.15, 33.69], [-4.23, 2.09, 32.8], [-5.76, 0.21, 32.04], [-15.37, 2.16, 42.78], [-12.43, 0.13, 41.84], [-14.94, 0.13, 41.06], [-11.31, 2.16, 40.32], [-13.85, 2.16, 39.86], [-11.04, 0.13, 38.7], [-12.38, 2.16, 37.82], [-13.79, 4.19, 37.03], [-10.86, 2.12, 35.8], [-13.41, 2.14, 35.42], [-14.92, 4.19, 34.65], [-12.34, 0.07, 33.87], [-14.41, 2.13, 33.1], [-0.1, 0.2, 31.97], [-10.23, 2.16, 42.78], [-7.3, 0.13, 41.84], [-9.81, 0.13, 41.06], [-6.18, 2.16, 40.32], [-8.72, 2.16, 39.86], [-5.91, 0.13, 38.7], [-7.25, 2.16, 37.82], [-8.64, 4.18, 36.91], [-5.8, 2.21, 35.77], [-8.32, 2.19, 35.18], [-9.81, 4.17, 34.45], [-7.29, 0.13, 33.93], [-9.59, 2.2, 32.71], [-10.68, 0.01, 32.08], [-5.1, 6.21, 42.78], [-2.17, 4.19, 41.84], [-4.68, 4.18, 41.06], [-1.05, 6.21, 40.32], [-3.59, 6.21, 39.86], [-0.78, 4.18, 38.7], [-2.12, 6.21, 37.82], [-3.51, 0.15, 36.92], [-0.67, 6.21, 35.78], [-3.16, 6.25, 35.27], [-4.72, 0.19, 34.55], [-2.1, 4.19, 33.76], [-4.33, 6.34, 33.0], [-5.23, 4.22, 32.05], [-15.37, 6.21, 42.78], [-12.43, 4.19, 41.84], [-14.94, 4.18, 41.06], [-11.31, 6.21, 40.32], [-13.85, 6.21, 39.86], [-11.04, 4.18, 38.7], [-12.38, 6.21, 37.82], [-13.78, 0.11, 37.01], [-10.87, 6.23, 35.8], [-13.44, 6.21, 35.31], [-14.9, 0.09, 34.6], [-12.36, 4.2, 34.06], [-14.57, 6.17, 32.85], [-0.21, 4.02, 32.16], [-10.23, 6.21, 42.78], [-7.3, 4.19, 41.84], [-9.81, 4.18, 41.06], [-6.18, 6.21, 40.32], [-8.72, 6.21, 39.86], [-5.91, 4.18, 38.7], [-7.25, 6.21, 37.82], [-8.64, 0.13, 36.95], [-5.8, 6.19, 35.79], [-8.32, 6.17, 35.19], [-9.8, 0.13, 34.54], [-7.18, 4.15, 33.68], [-9.42, 6.1, 32.7], [-11.04, 4.21, 32.01]], "largest_force_eV_per_A": 0.061}, "notes_on_the_results": {"warnings": ["Bi₂Al₄O₉'s bare levels, and so the dipole, are those of its partly filled plane, and may be far from a real surface's. So may the line-up, where the crystals hardly bond.", "Alone, the slab of Ni₃Sn₄ has rearranged, moving an atom of Ni by 2.5 Å. Its bare levels are that slab's, and the work is measured against it.", "The joined cell is the search's own, and wasn't started again from the lower bare film, so it may not be the lowest. A lower one would have a higher work, and could have another line-up and dipole.", "The comparison with measurements had each search's own bare slabs and joined cell, so it doesn't test a work that is found this way.", "The comparison with measurements had no search of the whole zone, and took every spin–orbit shift from r²SCAN, so it doesn't test how the edges of Bi₂Al₄O₉ are found here."], "why_null": "Values of work_of_separation_J_per_m2 that aren't known to be sound are left out."}, "run_times": ["structure search with the learned potential PET-MAD and D3 (324 atoms): 1,091 s on 16 vCPUs (Intel Xeon).", "r²SCAN+rVV10 potentials and edges of a bulk crystal in our DFT code (30 atoms): 7 s on 16 vCPUs (AMD EPYC).", "HSE06 band edges of a bulk crystal in our DFT code (30 atoms): 16 s on 60 vCPUs (AMD EPYC).", "r²SCAN+rVV10 relaxation of a slab in our DFT code, 8 runs (84 to 324 atoms): 158 to 3,944 s each on 16 vCPUs (Intel Xeon).", "r²SCAN+rVV10 single point of a slab in our DFT code, 3 runs (324 atoms): 377 to 535 s each on 60 vCPUs (AMD EPYC, Intel Xeon).", "r²SCAN+rVV10 single point of a slab in our DFT code, 4 runs (84 to 240 atoms): 89 to 331 s each on 16 vCPUs (AMD EPYC, Intel Xeon).", "r²SCAN+rVV10 relaxation of the film that starts from the table's slab in our DFT code (84 atoms): 151 s on 16 vCPUs (Intel Xeon).", "r²SCAN+rVV10 single point of the film that starts from the table's slab in our DFT code (84 atoms): 62 s on 16 vCPUs (Intel Xeon).", "HSE06 band edges of Bi₂Al₄O₉, at listed points and over the zone, in our DFT code (30 atoms): 19 s on 16 vCPUs (AMD EPYC).", "HSE06 band edges of Bi₂Al₄O₉ over the zone, without and with spin–orbit coupling, each started from r²SCAN, in our DFT code (30 atoms): 317 s on 16 vCPUs (Intel Xeon)."]}